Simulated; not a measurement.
{"material": "I-42d CdSiAs₂(110) on F-43m GaAs(110)", "family": "junctions of semiconductors and insulators", "design": {"substrate": "GaAs", "film": "CdSiAs2", "fit": 1}, "method": "One abrupt interface between two stoichiometric slabs in vacuum, at 0 K, with the film strained to the substrate. Indices are on the axes of each space group's standard setting. Each crystal was relaxed beforehand in r²SCAN+rVV10 in VASP. The learned potential PET-MAD ranked its faces and endings, and with D3 chose the arrangement, and but for magnetic metals and some other magnets set the film's thinning and inner displacements and each slab's far face, which DFT holds as they are. r²SCAN+rVV10 in our DFT code (PAW, 480 eV, dipole correction) relaxed up to 6 Å on each side of the interface, and the same atoms of each slab alone, for up to three pairs of endings. The values are those of the pair with the highest work of separation less the cost of its two cuts, which is the potential's less what the bare slabs gain in DFT. Band edges are those of the unstrained bulk crystals in HSE06, plus any spin–orbit shift from r²SCAN in VASP, lined up by the atoms' potentials in each slab's middle, and followed to the interface along any field there.", "check_against_measurements": {"summary": "The valence offsets were compared with published measurements on 103 pairs, whatever face was measured, and the conduction offsets on 40, many of them derived from measured gaps. They were 0.91 and 0.93 eV off (root mean square). Half of the valence offsets were within 0.38 eV, but 19 missed by over 1 eV, and the worst by 3.9 eV. Sorted afterwards, those with a face that is said to be made neutral by a partly filled plane, or with a warning of a field, did no better than predicting no change, and those with a gap of over 6 eV were about 1.2 eV off. The work and the dipole are unchecked. About a fifth of the library was added after this comparison: most of its magnets, ordered alloys and semimetals, every crystal of over 24 atoms, and those with Pr, Nd or a noble gas.", "properties": {"valence offset": {"bar": "missed, with a mean error in a change of 0.92 eV, against a bar of 0.35 and 1.76 for predicting no change", "least_change_taken_as_resolved": "0.95 eV"}, "conduction offset": {"bar": "missed, with a mean error in a change of 0.70 eV, against a bar of 0.35 and 1.42 for predicting no change", "least_change_taken_as_resolved": "0.95 eV"}}}, "known_limit": "Our DFT code often warns that a k-mesh, which is shifted off Γ, lacks the crystal's symmetry. For 107 bulk crystals with that warning, the HSE06 gaps were within 0.1 eV of VASP's. Its effect on the slabs is untested.", "warnings": ["Nothing tests how far the two crystals would react in time, or whether this interface could be grown. Other faces, endings or oxygen contents can give very different values."], "substrate": {"formula": "GaAs", "space_group": "F-43m", "lattice_lengths_A": [5.65, 5.65, 5.65], "face": "(110)", "cells_in_the_ending": 1, "outer_planes_before_relaxing": "GaAs, GaAs at 2.0 Å", "on_the_relaxed_bare_face": "each element's outermost atom lies at a depth of 0.0 Å for As and 0.7 Å for Ga", "hse06_gap_eV": 1.31, "r2scan_rvv10_gap_without_spin_orbit_coupling_eV": 1.02, "spin_orbit_coupling_included": true, "bare_ionisation_energy_eV": 5.17, "bare_electron_affinity_eV": 3.86}, "film": {"formula": "CdSiAs2", "space_group": "I-42d", "lattice_lengths_A": [5.9, 5.9, 10.918], "face": "(110)", "cells_in_the_ending": 1, "outer_planes_before_relaxing": "CdSiAs, As at 0.3 Å, CdSiAs at 2.2 Å, As at 2.4 Å", "on_the_relaxed_bare_face": "each element's outermost atom lies at a depth of 0.0 Å for As, 1.0 Å for Cd and 1.1 Å for Si", "note": "The lattice lengths are the unstrained crystal's, and the bare levels the strained film's.", "hse06_gap_eV": 1.45, "r2scan_rvv10_gap_without_spin_orbit_coupling_eV": 1.13, "spin_orbit_coupling_included": true, "bare_ionisation_energy_eV": 5.29, "bare_electron_affinity_eV": 3.84}, "fit": "1 cell of CdSiAs₂(110) on 2 of GaAs(110), with [1-11] along [1-1-2], in 45.1 Å² and 92 atoms; the film is strained by +3.5% and −4.2% in the plane and −0.4% along its normal", "values": {"valence_offset_eV": -0.21, "conduction_offset_eV": -0.06, "work_of_separation_J_per_m2": 1.51, "shortest_distance_across_A": 2.4, "interface_dipole_eV": -0.09, "alignment": "between types I and II, as the two conduction edges are nearly level"}, "standard_errors": {}, "definitions": {"valence_offset_eV": "The film's valence edge less the substrate's.", "conduction_offset_eV": "The film's conduction edge less the substrate's.", "work_of_separation_J_per_m2": "The energy to part the interface into two relaxed slabs, with the film still strained.", "shortest_distance_across_A": "The shortest distance between an atom of the substrate and one of the film.", "interface_dipole_eV": "How far joining raises the film's levels against the substrate's, from where a common vacuum level puts them."}, "search": ["the learned potential PET-MAD, with D3's dispersion, relaxed 32 placings, and has a work of separation of 1.49 J/m² for this one", "GaAs ends, before relaxing and in one cell of its face, in GaAs, GaAs at 2.0 Å", "CdSiAs₂ ends, before relaxing and in one cell of its face, in CdSiAs, As at 0.3 Å, CdSiAs at 2.2 Å, As at 2.4 Å"], "other_endings": [], "bonding": "shortest distance across 2.40 Å (Si–As, the film's atom first); contacts within 1.17 times their covalent radii and 0.7 Å of both atoms' shortest: Si–As 2.2 per nm² at 2.40 Å, As–Ga 4.4 per nm² at 2.41–2.50 Å, Cd–As 2.2 per nm² at 2.57 Å", "structure": {"cell_A": [[3.995, 5.65, 0.0], [-3.995, 5.65, 0.0], [0.0, 0.0, 60.48]], "symbols": "Ga As Ga As Ga As Ga As Ga As Ga As Ga As Ga As Ga As Ga As Ga As Ga As Ga As Ga As Ga As Ga As Ga As Ga As Ga As Ga As Ga As Ga As Ga As Ga As As Cd Si As As Cd Si As As Cd Si As As Cd Si As As Cd Si As As Cd Si As As Cd Si As As Cd Si As As Cd Si As As Cd Si As As Cd Si As", "substrate_atoms": 48, "positions_from_the_learned_potential_A": [[-2.0, 8.07, 8.15], [-0.01, 1.23, 7.49], [-0.0, 0.01, 9.64], [1.99, 4.25, 9.74], [-2.0, 8.46, 11.74], [-0.0, 1.39, 11.7], [-3.99, 5.65, 13.72], [2.0, 4.24, 13.72], [2.0, 2.82, 15.72], [-0.0, 1.41, 15.72], [0.0, 0.0, 17.71], [2.0, 4.24, 17.71], [2.0, 2.82, 19.71], [0.0, 1.41, 19.71], [0.0, 0.0, 21.71], [2.0, 4.24, 21.71], [2.0, 2.82, 23.71], [-0.0, 1.41, 23.71], [-0.0, 0.0, 25.71], [2.0, 4.23, 25.72], [-2.0, 8.45, 27.72], [-0.02, 1.41, 27.73], [-3.93, 5.62, 29.72], [1.97, 4.23, 29.76], [1.99, 8.07, 8.15], [-0.01, 6.88, 7.49], [-0.0, 5.66, 9.64], [-2.0, 4.25, 9.74], [2.0, 8.46, 11.74], [-0.0, 7.04, 11.7], [0.0, 5.65, 13.72], [-2.0, 4.24, 13.72], [2.0, 8.47, 15.72], [-0.0, 7.06, 15.72], [-0.0, 5.65, 17.71], [-2.0, 4.24, 17.71], [2.0, 8.47, 19.71], [0.0, 7.06, 19.71], [0.0, 5.65, 21.71], [-2.0, 4.24, 21.71], [2.0, 8.47, 23.71], [0.0, 7.06, 23.71], [0.0, 5.64, 25.68], [-2.0, 4.25, 25.67], [-2.0, 2.85, 27.66], [0.02, 7.07, 27.66], [-0.07, 5.67, 29.64], [-1.98, 4.23, 29.62], [0.09, 6.93, 52.99], [-2.0, 8.1, 52.02], [1.81, 7.96, 52.0], [-0.23, 1.1, 52.45], [-2.07, 4.17, 50.58], [0.02, 5.79, 50.53], [0.03, 11.22, 50.42], [2.1, 4.24, 50.15], [0.15, 1.33, 48.49], [-1.97, 2.83, 48.3], [1.97, 2.8, 48.29], [-0.15, 7.03, 48.17], [1.84, 4.21, 46.41], [-0.01, 0.01, 46.23], [-0.01, 5.64, 46.24], [-1.86, 4.2, 46.07], [0.14, 7.02, 44.33], [1.99, 2.84, 44.17], [1.99, 8.47, 44.16], [-0.16, 1.38, 43.99], [-2.16, 4.21, 42.25], [-0.01, 5.66, 42.08], [3.98, 5.64, 42.08], [2.14, 4.2, 41.91], [0.14, 1.37, 40.17], [-2.0, 2.84, 40.01], [1.99, 2.82, 40.0], [-0.16, 7.03, 39.83], [1.84, 4.21, 38.1], [-0.01, 0.01, 37.92], [-0.01, 5.64, 37.93], [-1.86, 4.2, 37.76], [0.13, 7.05, 36.05], [1.98, 2.86, 35.84], [1.99, 8.45, 35.86], [-0.16, 1.37, 35.65], [-2.14, 4.22, 34.0], [-0.01, 5.69, 33.83], [-0.01, 11.26, 33.74], [2.11, 4.2, 33.58], [0.13, 1.36, 31.8], [1.97, 8.5, 31.79], [-1.92, 8.43, 31.67], [-0.11, 7.03, 31.63]], "relaxed_positions_A": [[-2.0, 8.07, 8.15], [-0.01, 1.23, 7.49], [-0.0, 0.01, 9.64], [1.99, 4.25, 9.74], [-2.0, 8.46, 11.74], [-0.0, 1.39, 11.7], [-3.99, 5.65, 13.72], [2.0, 4.24, 13.72], [2.0, 2.82, 15.72], [0.0, 1.41, 15.72], [0.0, 0.0, 17.71], [2.0, 4.24, 17.71], [2.0, 2.82, 19.71], [0.0, 1.41, 19.71], [0.0, 0.0, 21.71], [2.0, 4.24, 21.71], [2.0, 2.82, 23.71], [0.0, 1.41, 23.71], [-0.0, 0.0, 25.72], [2.0, 4.23, 25.72], [-2.0, 8.45, 27.72], [-0.02, 1.41, 27.73], [-3.94, 5.62, 29.73], [1.97, 4.23, 29.76], [1.99, 8.07, 8.15], [-0.01, 6.88, 7.49], [-0.0, 5.66, 9.64], [-2.0, 4.25, 9.74], [2.0, 8.46, 11.74], [-0.0, 7.04, 11.7], [0.0, 5.65, 13.72], [-2.0, 4.24, 13.72], [2.0, 8.47, 15.72], [0.0, 7.06, 15.72], [0.0, 5.65, 17.71], [-2.0, 4.24, 17.71], [2.0, 8.47, 19.71], [0.0, 7.06, 19.71], [0.0, 5.65, 21.71], [-2.0, 4.24, 21.71], [2.0, 8.47, 23.71], [0.0, 7.06, 23.71], [-0.0, 5.65, 25.69], [-2.0, 4.25, 25.67], [-2.0, 2.84, 27.65], [0.02, 7.07, 27.66], [-0.06, 5.67, 29.64], [-1.98, 4.23, 29.62], [0.1, 6.94, 53.01], [-1.99, 8.11, 52.04], [1.81, 7.97, 52.02], [-0.23, 1.11, 52.47], [-2.07, 4.18, 50.6], [0.03, 5.79, 50.55], [0.03, 11.23, 50.44], [2.11, 4.24, 50.17], [0.16, 1.34, 48.51], [-1.96, 2.84, 48.32], [1.98, 2.81, 48.31], [-0.14, 7.04, 48.19], [1.84, 4.22, 46.43], [-0.0, 0.02, 46.25], [-0.01, 5.65, 46.26], [-1.85, 4.21, 46.09], [0.14, 7.03, 44.35], [2.0, 2.85, 44.18], [1.99, 8.47, 44.18], [-0.15, 1.39, 44.01], [-2.15, 4.22, 42.27], [-0.0, 5.67, 42.09], [3.99, 5.65, 42.1], [2.14, 4.21, 41.93], [0.14, 1.38, 40.19], [-2.0, 2.85, 40.03], [1.99, 2.82, 40.02], [-0.15, 7.04, 39.85], [1.84, 4.22, 38.11], [-0.0, 0.02, 37.94], [-0.01, 5.65, 37.94], [-1.85, 4.21, 37.78], [0.13, 7.05, 36.06], [1.98, 2.87, 35.85], [1.99, 8.46, 35.88], [-0.16, 1.37, 35.65], [-2.14, 4.22, 34.01], [-0.01, 5.7, 33.84], [-0.02, 11.26, 33.75], [2.1, 4.2, 33.58], [0.14, 1.36, 31.8], [1.99, 8.51, 31.8], [-1.92, 8.43, 31.68], [-0.1, 7.03, 31.63]], "largest_force_eV_per_A": 0.015}, "run_times": ["structure search with the learned potential PET-MAD and D3 (92 atoms): 178 s on 16 vCPUs (Intel Xeon).", "r²SCAN+rVV10 potentials and edges of a bulk crystal in our DFT code, 2 runs (2 to 8 atoms): 9 s each on 16 vCPUs (Intel Xeon).", "HSE06 band edges of a bulk crystal in our DFT code, 2 runs (2 to 8 atoms): 11 to 12 s each on 16 vCPUs (AMD EPYC, Intel Xeon).", "r²SCAN+rVV10 relaxation of a slab in our DFT code, 3 runs (44 to 92 atoms): 55 to 338 s each on 16 vCPUs (AMD EPYC).", "r²SCAN+rVV10 single point of a slab in our DFT code, 3 runs (44 to 92 atoms): 42 to 140 s each on 16 vCPUs (AMD EPYC)."]}